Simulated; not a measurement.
{"material": "P6₃/mmc Zr₂N₂S(0001) on 6H SiC(0001)B", "family": "junctions of semiconductors and insulators", "design": {"substrate": "SiC 6H", "film": "Zr2N2S", "fit": 1}, "method": "One abrupt interface between two stoichiometric slabs in vacuum, at 0 K, with the film strained to the substrate. Indices are on the axes of each space group's standard setting. Each crystal was relaxed beforehand in r²SCAN+rVV10 in VASP. The learned potential PET-MAD ranked its faces and endings, and with D3 chose the arrangement, and but for magnetic metals and some other magnets set the film's thinning and inner displacements and each slab's far face, which DFT holds as they are. r²SCAN+rVV10 in our DFT code (PAW, 480 eV, dipole correction) relaxed up to 6 Å on each side of the interface, and the same atoms of each slab alone, for up to three pairs of endings. The values are those of the pair whose joined cell has the lowest energy in that DFT, once their unlike far faces are allowed for. The joined cells have the same atoms, and what one far face costs more than another is taken from single points of the same method, on slabs as wide as one repeat of the ending, which have those far faces, as the potential relaxed them, under the same top. Band edges are those of the unstrained bulk crystals in HSE06, plus any spin–orbit shift, lined up by the atoms' potentials in each slab's middle, and followed to the interface along any field there. The spin–orbit shifts of Zr₂N₂S are from r²SCAN in VASP.", "check_against_measurements": {"summary": "The valence offsets were compared with published measurements on 103 pairs, whatever face was measured, and the conduction offsets on 40, many of them derived from measured gaps. They were 0.91 and 0.93 eV off (root mean square). Half of the valence offsets were within 0.38 eV, but 19 missed by over 1 eV, and the worst by 3.9 eV. Sorted afterwards, those with a face that is said to be made neutral by a partly filled plane, or with a warning of a field, did no better than predicting no change, and those with a gap of over 6 eV were about 1.2 eV off. The work and the dipole are unchecked. About a fifth of the library was added after this comparison: most of its magnets, ordered alloys and semimetals, every crystal of over 24 atoms, and those with Pr, Nd or a noble gas.", "properties": {"valence offset": {"bar": "missed, with a mean error in a change of 0.92 eV, against a bar of 0.35 and 1.76 for predicting no change", "least_change_taken_as_resolved": "0.95 eV"}, "conduction offset": {"bar": "missed, with a mean error in a change of 0.70 eV, against a bar of 0.35 and 1.42 for predicting no change", "least_change_taken_as_resolved": "0.95 eV"}}}, "warnings": ["Nothing tests how far the two crystals would react in time, or whether this interface could be grown. Other faces, endings or oxygen contents can give very different values."], "caution": "Some of these results are doubtful; see the notes after them.", "substrate": {"formula": "SiC", "space_group": "P6_3mc (6H)", "lattice_lengths_A": [3.074, 3.074, 15.086], "face": "(0001)B", "cells_in_the_ending": 4, "outer_planes_before_relaxing": "Si, C₄ at 1.9 Å, Si₄ at 2.5 Å", "on_the_relaxed_bare_face": "each element's outermost atom lies at a depth of 0.0 Å for Si and 0.9 Å for C", "hse06_gap_eV": 2.91, "r2scan_rvv10_gap_without_spin_orbit_coupling_eV": 2.36, "spin_orbit_coupling_included": false, "bare_ionisation_energy_eV": 5.78, "bare_electron_affinity_eV": 2.86}, "film": {"formula": "Zr2N2S", "space_group": "P6_3/mmc", "lattice_lengths_A": [3.612, 3.612, 12.842], "face": "(0001)", "cells_in_the_ending": 1, "outer_planes_before_relaxing": "N, Zr at 0.4 Å, S at 2.3 Å", "on_the_relaxed_bare_face": "each element's outermost atom lies at a depth of 0.0 Å for N, 0.5 Å for Zr and 2.4 Å for S", "note": "The lattice lengths are the unstrained crystal's, and the bare levels the strained film's.", "hse06_gap_eV": 1.43, "r2scan_rvv10_gap_without_spin_orbit_coupling_eV": 0.88, "spin_orbit_coupling_included": true, "bare_ionisation_energy_eV": 5.77, "bare_electron_affinity_eV": 4.34}, "fit": "3 cells of Zr₂N₂S(0001) on 4 of SiC(0001)B, with [01-10] along [11-20], in 32.7 Å² and 132 atoms; the film is strained by −1.7% and −1.7% in the plane and +1.4% along its normal", "values": {"valence_offset_eV": -0.72, "conduction_offset_eV": -2.2, "work_of_separation_J_per_m2": 1.43, "shortest_distance_across_A": 1.75, "interface_dipole_eV": -0.73, "alignment": "staggered (type II), with the lower conduction edge in Zr₂N₂S and the higher valence edge in SiC"}, "standard_errors": {"work_of_separation_J_per_m2": 0.01, "valence_offset_eV": 0.14, "conduction_offset_eV": 0.14, "interface_dipole_eV": 0.13}, "definitions": {"valence_offset_eV": "The film's valence edge less the substrate's.", "conduction_offset_eV": "The film's conduction edge less the substrate's.", "work_of_separation_J_per_m2": "The energy to part the interface into two relaxed slabs, with the film still strained.", "shortest_distance_across_A": "The shortest distance between an atom of the substrate and one of the film.", "interface_dipole_eV": "How far joining raises the film's levels against the substrate's, from where a common vacuum level puts them.", "standard_errors": "Rough allowances for tied endings, a field in a slab, charge in r²SCAN's bands or a semimetal's gap on the k-mesh. They aren't statistical, and leave out the method's own error."}, "search": ["the learned potential PET-MAD, with D3's dispersion, relaxed 30 placings of 3 pairs of endings, and has a work of separation of 1.65 J/m² for this one", "SiC(0001)B is made neutral by a partly filled outer plane, and ends, before relaxing and in 4 cells of its face, in Si, C₄ at 1.9 Å, Si₄ at 2.5 Å", "Zr₂N₂S ends, before relaxing and in one cell of its face, in N, Zr at 0.4 Å, S at 2.3 Å"], "other_endings": ["in the same DFT with SiC ending in another arrangement of the same planes, which ranks 0.02 J/m² behind: valence offset −0.64 eV, conduction offset −2.13 eV, dipole −0.73 eV and work of separation 1.44 J/m², with a bare ionisation energy of 5.85 eV for SiC and N–Si nearest across (its joined cell's furthest atom, of Si, moved 1.98 Å; less sure, for a field in a slab, next to no gap in the joined cell, states deep in a bare slab's gap, a rearranged joined cell and a rearranged bare slab)", "in the same DFT with SiC ending in C₃, Si₄ at 0.6 Å, C₄ at 2.5 Å, which ranks 0.47 J/m² behind: valence offset +0.69 eV, conduction offset −0.79 eV, dipole −0.91 eV and work of separation 1.85 J/m², with a bare ionisation energy of 7.38 eV for SiC and N–C nearest across (its joined cell's furthest atom, of N, moved 0.38 Å; less sure, for a field in a slab, next to no gap in the joined cell and states deep in a bare slab's gap)", "another pair of endings ties with the first in this ranking, so its values could have come first"], "bonding": "shortest distance across 1.75 Å (N–Si, the film's atom first); contacts within 1.17 times their covalent radii and 0.7 Å of both atoms' shortest: N–Si 3.1 per nm² at 1.75 Å", "structure": {"cell_A": [[6.149, 0.0, 0.0], [-3.074, 5.325, 0.0], [0.0, 0.0, 61.44]], "symbols": "Si Si Si C C C C Si Si Si Si C C C C Si Si Si Si C C C C Si Si Si Si C C C C Si Si Si Si C C C C Si Si Si Si C C C C Si Si Si Si C C C C Si Si Si Si C C C C Si Si Si Si C C C C Si N Zr S Zr N N Zr S Zr N N Zr S Zr N N Zr S Zr N N Zr S Zr N N Zr S Zr N N Zr S Zr N N Zr S Zr N N Zr S Zr N N Zr S Zr N N Zr S Zr N N Zr S Zr N", "substrate_atoms": 72, "positions_from_the_learned_potential_A": [[3.04, 3.52, 6.9], [1.54, 0.93, 6.9], [0.04, 3.52, 6.9], [1.54, 4.4, 7.19], [3.05, 1.78, 7.18], [-1.54, 4.43, 7.15], [0.03, 1.79, 7.19], [1.54, 4.44, 9.07], [3.08, 1.77, 9.07], [-1.54, 4.44, 9.16], [-0.01, 1.77, 9.07], [6.14, 0.0, 9.7], [4.61, 2.66, 9.7], [3.08, 0.0, 9.7], [1.54, 2.66, 9.72], [0.0, 0.0, 11.61], [-1.54, 2.66, 11.61], [3.07, -0.0, 11.61], [1.54, 2.66, 11.61], [1.54, 4.44, 12.24], [3.07, 1.77, 12.24], [-1.54, 4.44, 12.24], [-0.0, 1.77, 12.24], [1.54, 4.44, 14.12], [3.07, 1.77, 14.12], [-1.54, 4.44, 14.12], [-0.0, 1.77, 14.12], [4.61, 0.89, 14.75], [3.07, 3.55, 14.75], [1.54, 0.89, 14.75], [-0.0, 3.55, 14.75], [4.61, 0.89, 16.63], [3.07, 3.55, 16.63], [1.54, 0.89, 16.63], [-0.0, 3.55, 16.63], [0.0, 0.0, 17.26], [-1.54, 2.66, 17.26], [3.07, -0.0, 17.26], [1.54, 2.66, 17.26], [0.0, 0.0, 19.15], [-1.54, 2.66, 19.15], [3.07, -0.0, 19.15], [1.54, 2.66, 19.15], [4.61, 0.89, 19.78], [3.07, 3.55, 19.78], [1.54, 0.89, 19.78], [-0.0, 3.55, 19.78], [4.61, 0.89, 21.67], [3.07, 3.55, 21.67], [1.54, 0.89, 21.67], [-0.0, 3.55, 21.67], [1.54, 4.44, 22.29], [3.07, 1.77, 22.29], [-1.54, 4.44, 22.29], [-0.0, 1.77, 22.29], [1.55, 4.44, 24.2], [3.07, 1.77, 24.16], [-1.55, 4.44, 24.2], [-0.0, 1.76, 24.19], [3.07, 5.32, 24.92], [-1.53, 2.67, 24.74], [0.0, 5.32, 24.74], [1.53, 2.66, 24.74], [3.07, 5.32, 26.99], [4.54, 2.63, 26.62], [3.08, 0.07, 26.62], [1.59, 2.62, 26.62], [1.44, 4.36, 27.35], [3.07, 1.77, 27.14], [-1.43, 4.39, 27.36], [-0.02, 1.89, 27.36], [-0.0, 3.55, 28.32], [5.11, 1.77, 54.54], [3.07, 5.31, 53.97], [1.02, 1.76, 52.09], [3.07, 5.31, 50.19], [5.12, 1.76, 49.72], [3.07, 5.31, 47.98], [5.12, 1.76, 47.51], [1.02, 1.76, 45.6], [5.12, 1.76, 43.68], [3.07, 5.31, 43.22], [5.12, 1.76, 41.47], [3.07, 5.31, 41.0], [1.02, 1.76, 39.09], [3.07, 5.31, 37.18], [5.12, 1.76, 36.71], [3.07, 5.31, 34.94], [5.12, 1.77, 34.53], [1.01, 1.79, 32.56], [5.09, 1.7, 30.74], [3.07, 5.32, 30.21], [2.04, 3.54, 54.54], [3.07, 1.76, 53.97], [4.09, 3.54, 52.09], [3.07, 1.76, 50.19], [2.04, 3.54, 49.72], [3.07, 1.76, 47.98], [2.04, 3.54, 47.51], [4.09, 3.54, 45.6], [2.04, 3.54, 43.68], [3.07, 1.76, 43.22], [2.04, 3.54, 41.47], [3.07, 1.76, 41.0], [4.09, 3.54, 39.09], [3.07, 1.76, 37.18], [2.04, 3.54, 36.71], [3.07, 1.76, 34.95], [2.04, 3.54, 34.53], [-2.03, 3.53, 32.56], [2.13, 3.55, 30.75], [3.07, 1.77, 30.19], [-1.03, 5.32, 54.54], [-0.01, 3.54, 53.97], [1.02, 5.31, 52.09], [-0.01, 3.54, 50.19], [-1.03, 5.31, 49.72], [-0.0, 3.54, 47.98], [-1.03, 5.31, 47.51], [1.02, 5.31, 45.6], [-1.03, 5.31, 43.68], [-0.01, 3.54, 43.22], [-1.03, 5.31, 41.47], [-0.01, 3.54, 41.0], [1.02, 5.31, 39.09], [-0.0, 3.54, 37.18], [-1.03, 5.31, 36.71], [-0.01, 3.54, 34.95], [-1.03, 5.32, 34.53], [1.01, 5.29, 32.56], [2.01, 0.06, 30.75], [-0.0, 3.55, 30.04]], "relaxed_positions_A": [[3.04, 3.52, 6.9], [1.54, 0.93, 6.9], [0.04, 3.52, 6.9], [1.54, 4.4, 7.19], [3.05, 1.78, 7.18], [-1.54, 4.43, 7.15], [0.03, 1.79, 7.19], [1.54, 4.44, 9.07], [3.08, 1.77, 9.07], [-1.54, 4.44, 9.16], [-0.01, 1.77, 9.07], [6.14, 0.0, 9.7], [4.61, 2.66, 9.7], [3.08, 0.0, 9.7], [1.54, 2.66, 9.72], [0.0, 0.0, 11.61], [-1.54, 2.66, 11.61], [3.07, 0.0, 11.61], [1.54, 2.66, 11.61], [1.54, 4.44, 12.24], [3.07, 1.77, 12.24], [-1.54, 4.44, 12.24], [0.0, 1.77, 12.24], [1.54, 4.44, 14.12], [3.07, 1.77, 14.12], [-1.54, 4.44, 14.12], [0.0, 1.77, 14.12], [4.61, 0.89, 14.75], [3.07, 3.55, 14.75], [1.54, 0.89, 14.75], [0.0, 3.55, 14.75], [4.61, 0.89, 16.63], [3.07, 3.55, 16.63], [1.54, 0.89, 16.63], [0.0, 3.55, 16.63], [0.0, 0.0, 17.26], [-1.54, 2.66, 17.26], [3.07, 0.0, 17.26], [1.54, 2.66, 17.26], [0.0, 0.0, 19.15], [-1.54, 2.66, 19.15], [3.07, 0.0, 19.15], [1.54, 2.66, 19.15], [4.61, 0.89, 19.78], [3.07, 3.55, 19.78], [1.54, 0.89, 19.78], [0.0, 3.55, 19.78], [4.61, 0.89, 21.67], [3.07, 3.55, 21.67], [1.54, 0.89, 21.67], [0.0, 3.55, 21.67], [1.54, 4.44, 22.29], [3.07, 1.77, 22.29], [-1.54, 4.44, 22.29], [0.0, 1.77, 22.29], [1.55, 4.44, 24.19], [3.07, 1.77, 24.16], [-1.55, 4.44, 24.19], [-0.0, 1.76, 24.19], [3.07, 5.32, 24.93], [-1.54, 2.67, 24.75], [0.0, 5.32, 24.76], [1.53, 2.66, 24.75], [3.07, 5.32, 26.97], [4.54, 2.63, 26.62], [3.08, 0.07, 26.62], [1.6, 2.62, 26.62], [1.45, 4.36, 27.38], [3.07, 1.77, 27.18], [-1.43, 4.4, 27.38], [-0.02, 1.89, 27.38], [-0.0, 3.55, 28.31], [5.12, 1.77, 54.53], [3.07, 5.32, 53.96], [1.02, 1.77, 52.08], [3.07, 5.32, 50.18], [5.12, 1.77, 49.72], [3.07, 5.32, 47.97], [5.12, 1.77, 47.5], [1.02, 1.77, 45.59], [5.12, 1.77, 43.68], [3.07, 5.32, 43.21], [5.12, 1.77, 41.46], [3.07, 5.32, 40.99], [1.02, 1.77, 39.08], [3.07, 5.32, 37.17], [5.12, 1.77, 36.7], [3.07, 5.32, 34.94], [5.12, 1.77, 34.51], [1.01, 1.78, 32.55], [5.09, 1.7, 30.7], [3.07, 5.32, 30.2], [2.04, 3.54, 54.53], [3.07, 1.77, 53.96], [4.09, 3.54, 52.08], [3.07, 1.77, 50.18], [2.05, 3.54, 49.72], [3.07, 1.77, 47.97], [2.05, 3.54, 47.5], [4.1, 3.54, 45.59], [2.05, 3.54, 43.68], [3.07, 1.77, 43.21], [2.05, 3.54, 41.46], [3.07, 1.77, 40.99], [4.1, 3.54, 39.08], [3.07, 1.77, 37.17], [2.05, 3.54, 36.7], [3.07, 1.77, 34.94], [2.05, 3.54, 34.51], [-2.03, 3.55, 32.55], [2.12, 3.55, 30.7], [3.07, 1.77, 30.21], [-1.03, 5.32, 54.53], [-0.0, 3.54, 53.96], [1.02, 5.32, 52.08], [-0.0, 3.54, 50.18], [-1.03, 5.32, 49.72], [-0.0, 3.54, 47.97], [-1.03, 5.32, 47.5], [1.02, 5.32, 45.59], [-1.03, 5.32, 43.68], [-0.0, 3.54, 43.21], [-1.03, 5.32, 41.46], [-0.0, 3.54, 40.99], [1.02, 5.32, 39.08], [-0.0, 3.54, 37.17], [-1.03, 5.32, 36.7], [-0.0, 3.54, 34.94], [-1.03, 5.32, 34.51], [1.02, 5.3, 32.55], [2.01, 0.06, 30.7], [-0.0, 3.54, 30.06]], "largest_force_eV_per_A": 0.035}, "notes_on_the_results": {"warnings": ["The slab of SiC carries a field, by which its levels are put 0.87 eV higher at the interface than in its middle. The values are less sure for that.", "Alone, the slab of SiC has states deep in its gap, as a face that isn't fully reconstructed does. Its bare levels, the dipole and the work may therefore be far from a real surface's, and so may the line-up where the crystals hardly bond.", "The joined cell has next to no gap in r²SCAN, so the offsets depend on how the states there are filled.", "The joined cell has rearranged, moving an atom of Si in SiC by 2.0 Å, and another search could end elsewhere.", "Alone, the slab of SiC has rearranged, moving an atom of Si by 2.0 Å, much as in the joined cell. Its bare levels are that slab's, and the work is measured against it.", "The comparison with measurements ranked the pairs of endings by their works of separation less the learned potential's costs of cutting their faces, and wasn't repeated with this ranking."]}, "run_times": ["structure search with the learned potential PET-MAD and D3 (132 atoms): 467 s on 16 vCPUs (AMD EPYC).", "r²SCAN+rVV10 potentials and edges of a bulk crystal in our DFT code, 2 runs (10 to 12 atoms): 8 to 10 s each on 16 vCPUs (AMD EPYC).", "HSE06 band edges of a bulk crystal in our DFT code, 2 runs (10 to 12 atoms): 9 to 13 s each on 16 vCPUs (AMD EPYC, Intel Xeon).", "r²SCAN+rVV10 relaxation of a slab in our DFT code, 7 runs (60 to 132 atoms): 59 to 633 s each on 16 vCPUs (AMD EPYC, Intel Xeon).", "r²SCAN+rVV10 single point of a slab in our DFT code, 7 runs (60 to 132 atoms): 19 to 157 s each on 16 vCPUs (AMD EPYC, Intel Xeon).", "r²SCAN+rVV10 single points of two or three slabs that differ in their far faces, for the ranking, in our DFT code, 2 runs (72 to 120 atoms): 95 to 205 s each on 16 vCPUs (Intel Xeon).", "HSE06 band edges of SiC, at listed points and over the zone, in our DFT code (12 atoms): 10 s on 16 vCPUs (AMD EPYC).", "HSE06 band edges of Zr₂N₂S, at listed points and over the zone, in our DFT code (10 atoms): 14 s on 16 vCPUs (AMD EPYC)."]}